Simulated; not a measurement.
{"formula": "HfTa5Mn6", "space_group": "Cmmm", "property": "magnetic ground state among collinear orders", "method": {"name": "r²SCAN", "program": "dft", "known_error": "On metals of V to Ni other than oxides and halides in our tests, it told rightly whether a magnet has a net moment or is an antiferromagnet in 82 of 96, made strong magnets' net moments 14% too large on average, and gave moments to 13 of 22 that have no magnetic order. Its competing phases and elements may have used any of our builds. Put on one zero, their energies agreed within 0.13 meV per atom in nine of ten, but about one magnetic run in fifty ended in another state."}, "notes": ["The values leave out spin–orbit coupling."], "values": {"magnetic_order": "none", "kind_of_order_is_decided_in_this_method": true, "net_moment_μB_per_formula_unit": 0.0}, "structure": {"cell": {"a": 4.323, "b": 12.968, "c": 6.122}, "sites": [["Hf", "2a", 0, 0, 0], ["Ta", "2d", 0, 0, 0.5], ["Ta", "4i", 0, 0.3325, 0], ["Ta", "4j", 0, 0.3333, 0.5], ["Mn", "4l", 0, 0.5, 0.255], ["Mn", "8n", 0, 0.1689, 0.2525]], "relaxed_in": "r²SCAN", "starting_structure": "a guess, made by putting other elements into another crystal's structure, and relaxing or resizing it with learned potentials"}, "ground_state": {"method": "r²SCAN", "program": "dft", "energy_above_hull_meV_per_atom": 31}, "notes_on_the_results": {"notes": ["No lower state came from starting with parallel or opposed spins."]}}